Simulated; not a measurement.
{"formula": "Sb2O2(Se2O5)(SeO3)2", "space_group": "Pc", "property": "Bader charges", "method": {"name": "r²SCAN, with Bader's analysis of the density", "program": "our DFT code", "known_error": "In our tests on over 100 crystals, our DFT code's and VASP's mean charges of an element differed by 0.01 e in the median, and by about 0.3 e at most, in perchlorates, where our DFT code's match a calculation with all the electrons."}, "notes": ["Sites are numbered by element in the order of the structure's list, and are given only where an element's atoms differ by 0.05 e or more.", "A Bader charge is not an oxidation state: in a salt it's usually smaller, and in an alloy it also counts how the atoms share the space.", "Our own script averages the atoms' charges, and gives any maximum of the density on a bond between two like atoms of a non-metal or metalloid to those atoms.", "The values leave out spin–orbit coupling.", "The remaining notes are on the crystal's structure and ground state.", "The gap in r²SCAN is typically 20 to 30% too narrow, by our tests."], "structure": {"cell": {"a": 11.117, "b": 6.852, "c": 7.29, "beta": 105.65}, "sites": [["Sb", "2a", 0, 0.0002, 0], ["Sb", "2a", 0.3522, 0.4981, 0.9351], ["Se", "2a", 0.0196, 0.4277, 0.7643], ["Se", "2a", 0.333, 0.0709, 0.1725], ["Se", "2a", 0.6673, 0.4346, 0.1372], ["Se", "2a", 0.688, 0.0177, 0.5036], ["O", "2a", 0.0012, 0.0938, 0.2495], ["O", "2a", 0.0347, 0.2784, 0.5817], ["O", "2a", 0.1709, 0.4452, 0.897], ["O", "2a", 0.1817, 0.0543, 0.0385], ["O", "2a", 0.319, 0.2222, 0.3541], ["O", "2a", 0.3479, 0.4064, 0.6833], ["O", "2a", 0.387, 0.2183, 0.0212], ["O", "2a", 0.5338, 0.4543, 0.4876], ["O", "2a", 0.5806, 0.0766, 0.3119], ["O", "2a", 0.6826, 0.2475, 0.9682], ["O", "2a", 0.7693, 0.4134, 0.5959], ["O", "2a", 0.8184, 0.0507, 0.4122], ["O", "2a", 0.9672, 0.2797, 0.9156]], "relaxed_in": "r²SCAN", "starting_structure": "a guess, made by putting other elements into another crystal's structure, and relaxing or resizing it with learned potentials"}, "values": {"mean_charges_e": {"Sb": 3.17, "Se": 2.17, "O": -1.15}, "charges_of_unlike_sites_e": {"Se1": 2.23, "Se2": 2.23, "Se3": 2.09, "Se4": 2.11, "O1": -1.25, "O2": -1.17, "O3": -1.19, "O4": -1.19, "O5": -1.17, "O6": -1.25, "O7": -1.16, "O8": -1.15, "O9": -1.08, "O10": -1.04, "O11": -1.07, "O12": -1.16, "O13": -1.15}, "mean_basin_volumes_Å3": {"Sb": 8.9, "Se": 14.3, "O": 14.8}}, "ground_state": {"method": "r²SCAN", "program": "our DFT code", "energy_above_hull_meV_per_atom": 0, "magnetic_order": "none"}, "run_times": {"this_property": ["Our DFT code, r²SCAN single point with Bader charges (38 atoms, 80 k-points): 37 s on 16 vCPUs (AMD EPYC)."]}}